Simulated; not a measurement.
{"material": "Cmcm InI(001) on P6₃/mmc MoTe₂(0001)", "family": "junctions of semiconductors and insulators", "design": {"substrate": "MoTe2", "film": "InI", "fit": 1}, "method": "One abrupt interface between two stoichiometric slabs in vacuum, at 0 K, with the film strained to the substrate. Indices are on the axes of each space group's standard setting. Each crystal was relaxed beforehand in r²SCAN+rVV10 in VASP. The learned potential PET-MAD ranked its faces and endings, and with D3 chose the arrangement, and but for magnetic metals and some other magnets set the film's thinning and inner displacements and each slab's far face, which DFT holds as they are. r²SCAN+rVV10 in our DFT code (PAW, 480 eV, dipole correction) relaxed up to 6 Å on each side of the interface, and the same atoms of each slab alone, for up to three pairs of endings. The values are those of the pair with the highest work of separation less the cost of its two cuts, which is the potential's less what the bare slabs gain in DFT. Band edges are those of the unstrained bulk crystals in HSE06, plus any spin–orbit shift from r²SCAN in VASP, lined up by the atoms' potentials in each slab's middle, and followed to the interface along any field there.", "check_against_measurements": {"summary": "The valence offsets were compared with published measurements on 103 pairs, whatever face was measured, and the conduction offsets on 40, many of them derived from measured gaps. They were 0.91 and 0.93 eV off (root mean square). Half of the valence offsets were within 0.38 eV, but 19 missed by over 1 eV, and the worst by 3.9 eV. Sorted afterwards, those with a face that is said to be made neutral by a partly filled plane, or with a warning of a field, did no better than predicting no change, and those with a gap of over 6 eV were about 1.2 eV off. The work and the dipole are unchecked. About a fifth of the library was added after this comparison: most of its magnets, ordered alloys and semimetals, every crystal of over 24 atoms, and those with Pr, Nd or a noble gas.", "properties": {"valence offset": {"bar": "missed, with a mean error in a change of 0.92 eV, against a bar of 0.35 and 1.76 for predicting no change", "least_change_taken_as_resolved": "0.95 eV"}, "conduction offset": {"bar": "missed, with a mean error in a change of 0.70 eV, against a bar of 0.35 and 1.42 for predicting no change", "least_change_taken_as_resolved": "0.95 eV"}}}, "known_limit": "Our DFT code often warns that a k-mesh, which is shifted off Γ, lacks the crystal's symmetry. For 107 bulk crystals with that warning, the HSE06 gaps were within 0.1 eV of VASP's. Its effect on the slabs is untested.", "warnings": ["Nothing tests how far the two crystals would react in time, or whether this interface could be grown. Other faces, endings or oxygen contents can give very different values."], "substrate": {"formula": "MoTe2", "space_group": "P6_3/mmc", "lattice_lengths_A": [3.546, 3.546, 14.239], "face": "(0001)", "cells_in_the_ending": 1, "outer_planes_before_relaxing": "Te, Mo at 1.8 Å", "on_the_relaxed_bare_face": "each element's outermost atom lies at a depth of 0.0 Å for Te and 1.8 Å for Mo", "hse06_gap_eV": 1.21, "r2scan_rvv10_gap_without_spin_orbit_coupling_eV": 0.9, "spin_orbit_coupling_included": true, "bare_ionisation_energy_eV": 5.14, "bare_electron_affinity_eV": 3.93}, "film": {"formula": "InI", "space_group": "Cmcm", "lattice_lengths_A": [4.852, 12.628, 4.711], "face": "(001)", "cells_in_the_ending": 1, "outer_planes_before_relaxing": "InI, InI at 2.4 Å", "on_the_relaxed_bare_face": "each element's outermost atom lies at a depth of 0.0 Å for I and 0.1 Å for In", "note": "The lattice lengths are the unstrained crystal's, and the bare levels the strained film's.", "hse06_gap_eV": 1.42, "r2scan_rvv10_gap_without_spin_orbit_coupling_eV": 1.26, "spin_orbit_coupling_included": true, "bare_ionisation_energy_eV": 4.95, "bare_electron_affinity_eV": 3.53}, "fit": "3 cells of InI(001) on 8 of MoTe₂(0001), with [3-10] along [5-4-10], in 87.1 Å² and 156 atoms; the film is strained by −2.6% and −2.7% in the plane and +3.7% along its normal", "values": {"valence_offset_eV": 0.29, "conduction_offset_eV": 0.5, "work_of_separation_J_per_m2": 0.3, "shortest_distance_across_A": 3.72, "interface_dipole_eV": 0.11, "alignment": "staggered (type II), with the lower conduction edge in MoTe₂ and the higher valence edge in InI"}, "standard_errors": {}, "definitions": {"valence_offset_eV": "The film's valence edge less the substrate's.", "conduction_offset_eV": "The film's conduction edge less the substrate's.", "work_of_separation_J_per_m2": "The energy to part the interface into two relaxed slabs, with the film still strained.", "shortest_distance_across_A": "The shortest distance between an atom of the substrate and one of the film.", "interface_dipole_eV": "How far joining raises the film's levels against the substrate's, from where a common vacuum level puts them."}, "search": ["the learned potential PET-MAD, with D3's dispersion, relaxed 32 placings, and has a work of separation of 0.31 J/m² for this one", "MoTe₂ ends, before relaxing and in one cell of its face, in Te, Mo at 1.8 Å", "InI ends, before relaxing and in one cell of its face, in InI, InI at 2.4 Å"], "other_endings": [], "bonding": "shortest distance across 3.72 Å (In–Te, the film's atom first); contacts within 1.17 times their covalent radii and 0.7 Å of both atoms' shortest: none", "structure": {"cell_A": [[-1.773, 9.212, 0.0], [-8.865, -3.071, 0.0], [0.0, 0.0, 64.0]], "symbols": "Te Mo Te Te Mo Te Te Mo Te Te Mo Te Te Mo Te Te Mo Te Te Mo Te Te Mo Te Te Mo Te Te Mo Te Te Mo Te Te Mo Te Te Mo Te Te Mo Te Te Mo Te Te Mo Te Te Mo Te Te Mo Te Te Mo Te Te Mo Te Te Mo Te Te Mo Te Te Mo Te Te Mo Te Te Mo Te Te Mo Te Te Mo Te Te Mo Te Te Mo Te Te Mo Te Te Mo Te Te Mo Te In I In I In I In I In I In I In I In I In I In I In I In I In I In I In I In I In I In I In I In I In I In I In I In I In I In I In I In I In I In I", "substrate_atoms": 96, "positions_from_the_learned_potential_A": [[-5.32, 1.02, 6.91], [-7.1, 2.05, 8.7], [-5.32, 1.02, 10.5], [-7.09, 2.05, 13.98], [-5.32, 1.02, 15.77], [-7.09, 2.05, 17.57], [-5.32, 1.02, 21.09], [-7.09, 2.05, 22.89], [-5.32, 1.02, 24.69], [-7.11, 2.05, 28.16], [-5.34, 1.03, 29.95], [-7.1, 2.06, 31.76], [-7.1, 4.09, 6.91], [-8.87, 5.12, 8.7], [-7.1, 4.09, 10.5], [-8.86, 5.12, 13.98], [-7.09, 4.09, 15.77], [-8.86, 5.12, 17.57], [-7.09, 4.09, 21.09], [-8.86, 5.12, 22.89], [-7.09, 4.09, 24.69], [-8.88, 5.13, 28.16], [-7.11, 4.1, 29.95], [-8.88, 5.11, 31.75], [-1.78, 1.02, 6.91], [-3.55, 2.05, 8.7], [-1.78, 1.02, 10.5], [-3.55, 2.05, 13.98], [-1.77, 1.02, 15.77], [-3.55, 2.05, 17.57], [-1.77, 1.02, 21.09], [-3.55, 2.05, 22.89], [-1.77, 1.02, 24.69], [-3.56, 2.04, 28.15], [-1.79, 1.03, 29.97], [-3.57, 2.07, 31.73], [-3.55, 4.09, 6.91], [-5.33, 5.12, 8.7], [-3.55, 4.09, 10.5], [-5.32, 5.12, 13.98], [-3.55, 4.09, 15.77], [-5.32, 5.12, 17.57], [-3.55, 4.09, 21.09], [-5.32, 5.12, 22.89], [-3.55, 4.09, 24.69], [-5.34, 5.13, 28.14], [-3.57, 4.1, 29.92], [-5.32, 5.12, 31.73], [-5.32, 7.17, 6.91], [-5.33, -1.02, 8.7], [-5.32, 7.16, 10.5], [-5.32, -1.02, 13.98], [-5.32, 7.17, 15.77], [-5.32, -1.02, 17.57], [-5.32, 7.17, 21.09], [-5.32, -1.02, 22.89], [-5.32, 7.17, 24.69], [-5.34, -1.02, 28.17], [-5.33, 7.17, 29.95], [-5.33, -1.01, 31.75], [-7.1, -2.05, 6.91], [-8.87, -1.02, 8.7], [-7.1, -2.05, 10.5], [-8.86, -1.02, 13.98], [-7.09, -2.05, 15.77], [-8.86, -1.02, 17.57], [-7.09, -2.05, 21.09], [-8.86, -1.02, 22.89], [-7.09, -2.05, 24.69], [-8.88, -1.02, 28.18], [-7.11, -2.04, 29.97], [-8.88, -1.02, 31.78], [-8.87, 1.02, 6.91], [-1.78, 5.12, 8.7], [-8.87, 1.02, 10.5], [-1.77, 5.12, 13.98], [-8.86, 1.02, 15.77], [-1.77, 5.12, 17.57], [-8.86, 1.02, 21.09], [-1.77, 5.12, 22.89], [-8.86, 1.02, 24.69], [-1.78, 5.13, 28.15], [-8.88, 1.03, 29.97], [-1.81, 5.13, 31.73], [-1.78, 7.17, 6.91], [-3.55, 8.19, 8.7], [-1.78, 7.16, 10.5], [-3.55, 8.19, 13.98], [-1.77, 7.17, 15.77], [-3.55, 8.19, 17.57], [-1.77, 7.17, 21.09], [-3.55, 8.19, 22.89], [-1.77, 7.17, 24.69], [-3.56, 8.2, 28.16], [-1.8, 7.17, 29.95], [-3.56, 8.19, 31.75], [-8.31, 4.01, 56.96], [-5.53, 2.43, 57.09], [-6.31, 0.22, 54.73], [-9.07, 1.74, 54.64], [-8.49, 4.07, 52.17], [-5.72, 2.54, 52.17], [-6.37, 0.25, 49.73], [-9.14, 1.78, 49.73], [-8.49, 4.07, 47.29], [-5.72, 2.54, 47.29], [-6.37, 0.25, 44.85], [-9.14, 1.78, 44.84], [-8.49, 4.07, 42.4], [-5.72, 2.54, 42.4], [-6.37, 0.25, 39.96], [-9.14, 1.78, 39.96], [-8.51, 4.14, 37.49], [-5.77, 2.59, 37.5], [-6.46, 0.27, 35.12], [-9.24, 1.87, 35.24], [-4.17, -1.11, 56.96], [-3.17, 6.53, 57.09], [-3.95, 4.32, 54.73], [-6.7, 5.84, 54.64], [-4.36, -1.04, 52.17], [-3.36, 6.64, 52.17], [-4.0, 4.34, 49.73], [-6.77, 5.88, 49.73], [-4.36, -1.04, 47.29], [-3.36, 6.64, 47.29], [-4.0, 4.34, 44.85], [-6.77, 5.88, 44.84], [-4.36, -1.04, 42.4], [-3.36, 6.64, 42.4], [-4.0, 4.34, 39.96], [-6.77, 5.88, 39.96], [-4.38, -0.99, 37.48], [-3.41, 6.67, 37.5], [-4.08, 4.35, 35.12], [-6.91, 5.96, 35.2], [-1.81, 2.99, 56.96], [-7.89, -1.66, 57.09], [-10.45, 5.34, 54.73], [-2.57, 0.72, 54.64], [-1.99, 3.05, 52.17], [-8.09, -1.55, 52.17], [-1.64, 8.44, 49.73], [-2.64, 0.76, 49.73], [-1.99, 3.05, 47.29], [-8.09, -1.55, 47.29], [-1.64, 8.44, 44.85], [-2.64, 0.76, 44.84], [-1.99, 3.05, 42.4], [-8.09, -1.55, 42.4], [-1.64, 8.44, 39.96], [-2.64, 0.76, 39.96], [-2.01, 3.1, 37.5], [-8.13, -1.52, 37.51], [-1.73, 8.45, 35.12], [-2.76, 0.81, 35.23]], "relaxed_positions_A": [[-5.32, 1.02, 6.91], [-7.1, 2.05, 8.7], [-5.32, 1.02, 10.5], [-7.09, 2.05, 13.98], [-5.32, 1.02, 15.77], [-7.09, 2.05, 17.57], [-5.32, 1.02, 21.09], [-7.09, 2.05, 22.89], [-5.32, 1.02, 24.69], [-7.12, 2.05, 28.17], [-5.34, 1.03, 29.96], [-7.1, 2.06, 31.76], [-7.1, 4.09, 6.91], [-8.87, 5.12, 8.7], [-7.1, 4.09, 10.5], [-8.86, 5.12, 13.98], [-7.09, 4.09, 15.77], [-8.86, 5.12, 17.57], [-7.09, 4.09, 21.09], [-8.86, 5.12, 22.89], [-7.09, 4.09, 24.69], [-8.88, 5.13, 28.17], [-7.11, 4.1, 29.96], [-8.89, 5.11, 31.76], [-1.78, 1.02, 6.91], [-3.55, 2.05, 8.7], [-1.78, 1.02, 10.5], [-3.55, 2.05, 13.98], [-1.77, 1.02, 15.77], [-3.55, 2.05, 17.57], [-1.77, 1.02, 21.09], [-3.55, 2.05, 22.89], [-1.77, 1.02, 24.69], [-3.56, 2.04, 28.16], [-1.79, 1.03, 29.98], [-3.58, 2.08, 31.74], [-3.55, 4.09, 6.91], [-5.33, 5.12, 8.7], [-3.55, 4.09, 10.5], [-5.32, 5.12, 13.98], [-3.55, 4.09, 15.77], [-5.32, 5.12, 17.57], [-3.55, 4.09, 21.09], [-5.32, 5.12, 22.89], [-3.55, 4.09, 24.69], [-5.35, 5.13, 28.15], [-3.56, 4.1, 29.92], [-5.32, 5.12, 31.73], [-5.32, 7.17, 6.91], [-5.33, -1.02, 8.7], [-5.32, 7.16, 10.5], [-5.32, -1.02, 13.98], [-5.32, 7.17, 15.77], [-5.32, -1.02, 17.57], [-5.32, 7.17, 21.09], [-5.32, -1.02, 22.89], [-5.32, 7.17, 24.69], [-5.34, -1.02, 28.17], [-5.34, 7.18, 29.96], [-5.33, -1.01, 31.76], [-7.1, -2.05, 6.91], [-8.87, -1.02, 8.7], [-7.1, -2.05, 10.5], [-8.86, -1.02, 13.98], [-7.09, -2.05, 15.77], [-8.86, -1.02, 17.57], [-7.09, -2.05, 21.09], [-8.86, -1.02, 22.89], [-7.09, -2.05, 24.69], [-8.88, -1.02, 28.19], [-7.11, -2.04, 29.98], [-8.88, -1.02, 31.79], [-8.87, 1.02, 6.91], [-1.78, 5.12, 8.7], [-8.87, 1.02, 10.5], [-1.77, 5.12, 13.98], [-8.86, 1.02, 15.77], [-1.77, 5.12, 17.57], [-8.86, 1.02, 21.09], [-1.77, 5.12, 22.89], [-8.86, 1.02, 24.69], [-1.77, 5.13, 28.16], [-8.89, 1.03, 29.98], [-1.82, 5.13, 31.74], [-1.78, 7.17, 6.91], [-3.55, 8.19, 8.7], [-1.78, 7.16, 10.5], [-3.55, 8.19, 13.98], [-1.77, 7.17, 15.77], [-3.55, 8.19, 17.57], [-1.77, 7.17, 21.09], [-3.55, 8.19, 22.89], [-1.77, 7.17, 24.69], [-3.56, 8.2, 28.17], [-1.79, 7.17, 29.95], [-3.56, 8.19, 31.76], [-8.31, 4.01, 56.94], [-5.53, 2.43, 57.06], [-6.31, 0.22, 54.7], [-9.07, 1.74, 54.62], [-8.49, 4.07, 52.15], [-5.72, 2.54, 52.14], [-6.37, 0.25, 49.71], [-9.14, 1.78, 49.7], [-8.49, 4.07, 47.26], [-5.72, 2.54, 47.26], [-6.37, 0.25, 44.82], [-9.14, 1.78, 44.82], [-8.49, 4.07, 42.38], [-5.72, 2.54, 42.37], [-6.37, 0.25, 39.94], [-9.14, 1.78, 39.93], [-8.5, 4.14, 37.5], [-5.77, 2.6, 37.5], [-6.45, 0.27, 35.17], [-9.2, 1.84, 35.25], [-4.17, -1.11, 56.94], [-3.17, 6.52, 57.06], [-3.95, 4.31, 54.7], [-6.7, 5.84, 54.62], [-4.36, -1.05, 52.15], [-3.36, 6.64, 52.14], [-4.0, 4.34, 49.71], [-6.77, 5.88, 49.7], [-4.36, -1.05, 47.26], [-3.36, 6.64, 47.26], [-4.0, 4.34, 44.82], [-6.77, 5.88, 44.82], [-4.36, -1.05, 42.38], [-3.36, 6.64, 42.37], [-4.0, 4.34, 39.94], [-6.77, 5.88, 39.93], [-4.38, -0.99, 37.49], [-3.42, 6.66, 37.5], [-4.09, 4.35, 35.15], [-6.88, 5.95, 35.19], [-1.81, 2.98, 56.94], [-7.89, -1.67, 57.06], [-10.45, 5.34, 54.7], [-2.56, 0.72, 54.62], [-1.99, 3.05, 52.15], [-8.08, -1.55, 52.14], [-1.64, 8.43, 49.71], [-2.64, 0.76, 49.7], [-1.99, 3.05, 47.26], [-8.08, -1.55, 47.26], [-1.64, 8.43, 44.82], [-2.64, 0.76, 44.82], [-1.99, 3.05, 42.38], [-8.08, -1.55, 42.37], [-1.64, 8.43, 39.94], [-2.64, 0.76, 39.93], [-2.0, 3.1, 37.5], [-8.14, -1.52, 37.5], [-1.73, 8.43, 35.17], [-2.72, 0.79, 35.24]], "largest_force_eV_per_A": 0.019}, "run_times": ["structure search with the learned potential PET-MAD and D3 (156 atoms): 220 s on 16 vCPUs (AMD EPYC).", "r²SCAN+rVV10 potentials and edges of a bulk crystal in our DFT code, 2 runs (4 to 6 atoms): 4 s each on 16 vCPUs (AMD EPYC).", "HSE06 band edges of a bulk crystal in our DFT code, 2 runs (4 to 6 atoms): 8 to 31 s each on 16 vCPUs (AMD EPYC, Intel Xeon).", "r²SCAN+rVV10 relaxation of a slab in our DFT code, 3 runs (60 to 156 atoms): 64 to 420 s each on 16 vCPUs (AMD EPYC).", "r²SCAN+rVV10 single point of a slab in our DFT code, 3 runs (60 to 156 atoms): 31 to 212 s each on 16 vCPUs (AMD EPYC)."]}